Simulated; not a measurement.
{"formula": "Li4(O2)9", "space_group": "P2_1/c", "property": "band gap", "method": {"name": "HSE06, without phonons or spin–orbit coupling", "program": "dft", "known_error": "We have no test on such magnets, and in our tests on 44 magnetic insulators of 3d metals HSE06 missed the measured gap by 0.7 eV on average."}, "notes": ["The least direct gap is taken within one spin.", "HSE06's band edges were sought on its k-mesh, at points where the ground state's bands lie at or near their edges, and where its own levels pointed to a narrower gap. So a place that symmetry doesn't fix is usually taken from those bands, and is only rough.", "Coordinates of k are in the reciprocal axes of the conventional cell.", "The remaining notes are on the crystal's structure and ground state.", "r²SCAN can choose the wrong magnetic order, or give one to a crystal that really has none."], "caution": "The crystal's structure or ground state is in some doubt; see the notes after the results.", "structure": {"cell": {"a": 4.718, "b": 12.468, "c": 11.308, "beta": 110.67}, "sites": [["Li", "4e", 0.0414, 0.1179, 0.1938], ["Li", "4e", 0.2861, 0.5498, 0.0978], ["O", "4e", -0.0723, 0.2148, 0.4844], ["O", "4e", 0.1924, 0.767, 0.9542], ["O", "4e", 0.051, 0.4984, 0.4571], ["O", "4e", 0.1318, 0.0035, 0.4191], ["O", "4e", 0.2751, 0.4557, 0.8487], ["O", "4e", 0.335, 0.6207, 0.2688], ["O", "4e", 0.2349, 0.1839, 0.8022], ["O", "4e", 0.4156, 0.1309, 0.7739], ["O", "4e", 0.4091, 0.1483, 0.148]], "relaxed_in": "r²SCAN", "starting_structure": "a guess, made by putting other elements into another crystal's structure, and relaxing or resizing it with learned potentials"}, "values": {"band_gap_eV": 0.94, "gap_type": "indirect", "valence_top_at": "near k = (0.05, 0.03, −0.46)", "conduction_bottom_at": "zone-boundary point k = (0.5, 0, 0)", "least_direct_gap_eV": 1.05, "least_direct_gap_at": "near k = (0.33, 0, −0.11)", "sizes_of_the_largest_moments_within_atomic_spheres_μB": {"O": 0.57}}, "ground_state": {"method": "r²SCAN", "program": "dft", "energy_above_hull_meV_per_atom": 93, "band_gap_eV": 0.19, "magnetic_order": "ferromagnetic", "kind_of_order_is_decided_in_this_method": false}, "notes_on_the_results": {"notes": ["Both edges belong to the minority spin.", "The remaining notes are on the crystal's structure and ground state.", "The crystal's relaxation moved far from the starting structure.", "The magnetic order is undecided, since the lowest states are too close to rank with confidence.", "The gap depends on the order: in r²SCAN and on the same k-points, another state, with opposed spins and no net moment, has a gap that is 0.20 eV wider."]}, "run_times": {"this_property": ["HSE06 single point with band energies, 2 runs (44 atoms, 12 k-points, spin-polarised): 83 s (bands at 6 k-points) and 1.8 min (bands at 10 k-points) on 32 vCPUs (AMD EPYC)."]}}